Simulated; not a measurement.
{"property": "nucleation of a metal on a surface: a small cluster, flat against heaped", "metal": "Ir", "atoms": 4, "substrate": "bare RuO₂(110)", "series": ["Ir clusters on bare RuO₂(110), by the number of atoms", "Clusters of 4 atoms on bare RuO₂(110), by the metal", "Clusters of 4 Ir atoms, by the substrate"], "slab": "The slab was cut from the bulk crystal, with 3 trilayers. The lowest is held at the bulk's places. Its cell has 108 atoms. This slab's lowest state is magnetic in r²SCAN+rVV10, and more weakly so in RPBE, which wasn't checked against a measurement.", "method": "Plane-wave PAW DFT, with a dipole correction, a 3×3 k-mesh and 0.15 eV of Gaussian smearing, from which the energies are extrapolated to none. PBEsol (cutoff 510 eV) chose the structures. r²SCAN+rVV10 (570 eV) and RPBE (510 eV) relaxed those again wherever they give a value, with no wider search. All are on r²SCAN+rVV10's lattice. In the DFT code each final energy had a search for lower electronic states with collinear spins, which doesn't try every magnetic order. There is no spin–orbit, zero-point or thermal term, and no vibrations were calculated. The free atom is in each method's lowest state, which needn't be the real atom's.", "search": "The learned potentials PET-MAD-S v1.6.0 and PET-OMat-S v1.0.0 (with D3) and a third one relaxed 450 random, grown and altered starts, and any that split or came within 4.3 Å of its periodic image was dropped. PBEsol at 450 eV on a 2×2 k-mesh shifted off Γ began to relax 21 of their low structures, and went on with 5, of which 3 had the full settings. A potential also chose some of the relaxations' steps, but every structure here ends on DFT's own forces (at most 0.06 eV/Å, or 0.08 in the other relaxed methods).", "definitions": "A cluster is heaped if an atom sits on top of others, or stands over 1.2 Å above one and clearly further from the slab, so an upright one counts. Any other is called flat, and can be tilted, puckered or even three-dimensional. Either may be a saddle. One under which a bond of the slab has parted counts apart, as reacted. Reactions, alloying and defects weren't searched for. But for their difference, the energies are of the lower of flat and heaped, and a positive binding is a gain.", "known_errors": "This method missed our own marks against measurements. In r²SCAN+rVV10, dimers' binding on metals had a median error of 47% (0.09 eV; always guessing the measured median gives 34%), too strong in 6 of 14, with the right sign in 10 of 11 changes over 0.1 eV. Lone atoms' binding, nearly all on metals, had a median error of 26% (0.53 eV; always guessing the measured median gives 15%), too strong in 21 of 26, with the right sign in 48 of 62 changes over 0.1 eV. Whether the flat cluster of six is the lower gave the observed wetting in 50 of 59 pairs, and wrongly said 'wets' in 9 and 'does not wet' in 0, while guessing that metals alone are wetted gets 50. No nitride, silica or passivated face was among these. A search of twice the effort from another seed, on 25 random pairs of this sort, ended over 0.1 eV lower for 8 of 129 structures and as much higher for 1 (by at most 1.2 eV, or 11% of that one's binding against free atoms). It found 6 forms that the first hadn't, and missed 3. With a denser mesh (and a metal one layer thicker) or a wider sheet, the binding per atom of 12 clusters of four against free atoms moved by at most 0.09 eV (2%). Heaped less flat moved by at most 0.11 eV (10% of its mean size), but for one case whose new search missed the lowest heap, by 2.0 eV.", "doubts": ["Some of these results are doubtful; see the notes after them."], "energies_eV": {"heaped less flat, for the whole cluster (positive if flat is lower)": {"PBEsol": 0.84, "r²SCAN+rVV10": 0.97, "RPBE": 0.52}, "binding per atom, against lone adatoms": {"PBEsol": 1.61, "r²SCAN+rVV10": 1.66, "RPBE": 1.1}, "binding of the last atom, against a lone adatom": {"PBEsol": 3.06, "r²SCAN+rVV10": 3.11, "RPBE": 2.39}, "energy per atom over the bulk metal": {"PBEsol": 2.02, "r²SCAN+rVV10": 1.96, "RPBE": 1.81}, "binding per atom, against free atoms": {"PBEsol": 6.36, "r²SCAN+rVV10": 5.62, "RPBE": 4.72}, "binding against two clusters, of 2 and 2 atoms": {"PBEsol": 3.16, "r²SCAN+rVV10": 3.65, "RPBE": 2.48}}, "agreement_on_the_sign": {"heaped less flat, for the whole cluster (positive if flat is lower)": "all 3 methods agree", "binding per atom, against lone adatoms": "all 3 methods agree"}, "structures_in_PBEsol": {"surface_cell_ang": [[11.25, 0.0], [-4.16, 10.45]], "flat": {"shape": "planar", "raised_atoms": 0, "distances_between_neighbours_ang": [2.36, 2.36, 2.36, 2.36, 3.32], "each_atom's_nearest_in_the_slab_ang": ["O 2.04", "O 1.92", "O 2.04", "O 1.92"], "heights_over_the_clean_slab's_highest_atom_but_H_ang": [1.06, 1.03, 1.06, 1.03], "largest_move_of_a_slab_atom_but_H_ang": 0.39, "bader_charge_e": 1.28, "atoms'_Hirshfeld_moments_muB": [0.1, 0.1, 0.1, 0.1], "moment_of_the_cell_muB": 3.2, "work_function_eV": 5.15, "binding_within_the_cluster_lifted_off_and_frozen_eV": 16.23, "binding_of_that_frozen_cluster_to_the_slab_eV": 9.21, "distance_to_its_periodic_image_ang": 7.9, "atoms_from_its_middle_ang": ["Ir 1.66 0.08 0.02", "Ir -0.09 1.67 -0.01", "Ir -1.66 -0.08 0.01", "Ir 0.09 -1.67 -0.02"], "nearest_slab_atoms_ang": ["O 0.27 3.36 -0.87", "O -0.27 -3.36 -0.87", "O 2.90 1.44 -0.88", "O -2.90 -1.44 -0.88", "Ru -1.26 0.88 -2.30", "Ru 1.26 -0.88 -2.30", "O -0.70 -1.00 -2.58", "O 0.70 1.00 -2.58", "O -3.27 0.79 -2.22", "O 3.27 -0.79 -2.22", "Ru -1.77 -2.56 -2.18", "Ru 1.77 2.56 -2.18", "O 1.93 -2.76 -2.23", "O -1.93 2.75 -2.23"]}, "heaped": {"shape": "three-dimensional", "raised_atoms": 1, "distances_between_neighbours_ang": [2.33, 2.4, 2.46, 2.49, 2.57, 2.77], "each_atom's_nearest_in_the_slab_ang": ["O 1.99, O 2.06", "O 1.95", "O 1.91", "O 4.01"], "heights_over_the_clean_slab's_highest_atom_but_H_ang": [0.82, 0.99, 1.12, 2.85], "largest_move_of_a_slab_atom_but_H_ang": 0.49, "bader_charge_e": 1.22, "atoms'_Hirshfeld_moments_muB": [0.0, 0.0, 0.0, 0.0], "moment_of_the_cell_muB": 3.6, "work_function_eV": 4.7, "binding_within_the_cluster_lifted_off_and_frozen_eV": 14.67, "binding_of_that_frozen_cluster_to_the_slab_eV": 9.93, "distance_to_its_periodic_image_ang": 8.7, "atoms_from_its_middle_ang": ["Ir 1.09 0.94 -0.62", "Ir -1.52 0.03 -0.45", "Ir 0.38 -1.42 -0.33", "Ir 0.05 0.45 1.40"], "nearest_slab_atoms_ang": ["O -0.31 -2.93 -1.28", "O -2.87 -1.09 -1.31", "O 2.78 1.82 -1.19", "O 0.65 1.35 -2.59", "Ru -1.34 1.20 -2.68", "Ru 1.26 -0.61 -2.68", "O -0.70 -0.69 -2.93", "Ru 1.80 3.00 -2.56", "O 1.92 -2.45 -2.69", "O -3.32 1.12 -2.65", "O 0.49 3.85 -1.48", "Ru -1.76 -2.26 -2.61", "O 3.23 -0.47 -2.57"]}}, "lone_adatom": {"binding_against_the_free_atom_eV": {"PBEsol": 4.75, "r²SCAN+rVV10": 3.95, "RPBE": 3.62}, "in_PBEsol": {"each_atom's_nearest_in_the_slab_ang": ["O 1.79, O 1.79"], "heights_over_the_clean_slab's_highest_atom_but_H_ang": [0.96], "largest_move_of_a_slab_atom_but_H_ang": 0.58, "bader_charge_e": 0.83, "atoms'_Hirshfeld_moments_muB": [-0.1], "moment_of_the_cell_muB": 5.0, "work_function_eV": 5.11}}, "free_atom's_unpaired_electrons": {"PBEsol": 3.0, "r²SCAN+rVV10": 3.0, "RPBE": 3.0}, "bulk_metal_cohesive_energy_eV": {"PBEsol": 8.38, "r²SCAN+rVV10": 7.58, "RPBE": 6.53}, "clean_slab_in_PBEsol": {"work_function_eV": 5.39}, "other_runs": "Those of the lone adatom, the clean slab and the other references are in this pair's record of two atoms, and each smaller cluster's in its own.", "notes_on_the_results": {"doubts": ["With 1 and 2 Ir a reacted structure lies lower in PBEsol, so the intact ones that the energies use are only metastable.", "The clean slab is magnetic in PBEsol, r²SCAN+rVV10 and RPBE, which may be an artefact, and the energies there include whatever of that magnetism the metal quenches."]}, "run_times": ["relaxations with a learned potential, and not DFT, 5 runs (112 atoms): 1 to 21 s each on one shared H100.", "search for a cluster's structures on the learned potential PET-MAD-S v1.6.0 (112 atoms): 826 s on 8 vCPUs (AMD EPYC).", "search for a cluster's structures on the learned potential PET-OMat-S v1.0.0 (112 atoms): 849 s on 8 vCPUs (AMD EPYC).", "PBEsol points of a first look at a cluster, in the DFT code, 10 runs (112 atoms): 150 to 702 s each on 16 vCPUs (AMD EPYC, Intel Xeon).", "PBEsol points of a first look at a cluster (first steps chosen on PET-MAD-S v1.6.0, corrected to them), in the DFT code, 6 runs (112 atoms): 365 to 679 s each on 16 vCPUs (AMD EPYC, Intel Xeon).", "PBEsol points of a first look at a cluster (first steps chosen on PET-OMat-S v1.0.0, corrected to them), in the DFT code, 5 runs (112 atoms): 162 to 284 s each on 16 vCPUs (AMD EPYC).", "PBEsol points that relax a cluster, in the DFT code, 2 runs (112 atoms): 126 to 156 s each on 16 vCPUs (AMD EPYC).", "PBEsol points that relax a cluster (first steps chosen on PET-MAD-S v1.6.0, corrected to them), in the DFT code (112 atoms): 174 s on 16 vCPUs (AMD EPYC).", "PBEsol points that relax a cluster (first steps chosen on PET-OMat-S v1.0.0, corrected to them), in the DFT code (112 atoms): 121 s on 16 vCPUs (AMD EPYC).", "PBEsol points that relax a cluster, with the search for lower states, in the DFT code (112 atoms): 995 s on 32 vCPUs (AMD EPYC).", "PBEsol points that relax a cluster, with the search for lower states (first steps chosen on PET-MAD-S v1.6.0, corrected to them), in the DFT code (112 atoms): 520 s on 32 vCPUs (AMD EPYC).", "PBEsol points that relax a cluster, with the search for lower states (first steps chosen on PET-OMat-S v1.0.0, corrected to them), in the DFT code (112 atoms): 759 s on 32 vCPUs (AMD EPYC).", "r²SCAN+rVV10 points that relax a cluster, with the search for lower states, in the DFT code (112 atoms): 694 s on 32 vCPUs (AMD EPYC).", "RPBE points that relax a cluster, with the search for lower states, in the DFT code (112 atoms): 1,006 s on 32 vCPUs (Intel Xeon).", "PBEsol single points of a cluster lifted off its slab, with the search for lower states, in the DFT code, 2 runs (4 atoms): 109 to 455 s each on 8 vCPUs (AMD EPYC, Intel Xeon).", "r²SCAN+rVV10 points that relax a cluster, with the search for lower states (first steps chosen on PET-MAD-S v1.6.0, corrected to them), in the DFT code (112 atoms): 681 s on 32 vCPUs (AMD EPYC).", "RPBE points that relax a cluster, with the search for lower states (first steps chosen on PET-MAD-S v1.6.0, corrected to them), in the DFT code (112 atoms): 663 s on 32 vCPUs (AMD EPYC)."]}